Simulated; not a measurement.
{"property": "binding of a point defect to a dislocation", "host": "Mo", "host_structure": "bcc", "dislocation": "⟨100⟩ edge dislocation", "burgers_vector": "⟨100⟩, 3.13 Å long", "line": "⟨011⟩", "glide_plane": "{011}", "defect": "Pt in place of Mo", "series": ["Substitutes for Mo, and its vacancy, at the ⟨100⟩ edge dislocation in Mo, by defect", "Pt in place of Mo at the dislocations of Mo, by dislocation", "Substitutional Pt at the ⟨100⟩ edge dislocation in bcc elements, by host"], "definition": "The defect's energy in the perfect crystal less that at its best place found at the core, each over the same cell without it, so that a positive value means attraction. The defect is defined by the atoms added and removed, and may take any shape.", "cell": "A periodic cell of 588 atoms, 8.9 Å long along the line, has two straight dislocations of opposite sign. Each lies 20 Å from the nearest other, and the cell was strained to cancel its mean normal stresses across the line, which leaves shear stresses of up to 0.5 GPa. One dislocation takes the defect.", "method": "Plane-wave PAW DFT in our DFT code, at 0 K, with no vibrations or spin–orbit coupling. Every run has a cutoff of 330 eV (the middle of its fade, and below the program's default for many elements) and Gaussian smearing of 0.25 eV. PBEsol relaxed the structures, at its own lattice. The values in r²SCAN and RPBE are single points on those, scaled to each one's own volume. Each supercell's energy follows our DFT code's search for lower electronic states, magnetic ones included. The reference is a perfect supercell of 252 atoms with the same length along the line. Forces are under 0.02 eV/Å, with the atoms over 11 Å across the line from the defect held, on a 1×1×2 k-mesh that is shifted by a quarter step. Half-shifted meshes of 2×2×7 and 3×3×7 in the two cells, run from the same moments with no new search, change PBEsol's binding by -0.02 eV, which is added to each method's value. They also decide between places within 0.08 eV.", "search": "At the core the learned potential PET-MAD made 47 relaxations, from unlike sites and from random leaps. DFT relaxed 4 structures: the lowest of those and some sites picked for their strain or bonding. The perfect crystal was searched likewise, with 1 in DFT.", "known_errors": "This kind of calculation narrowly missed its check against measurements. r²SCAN gave 9 of 13 bindings within a factor of 1.5 (median error 18%), while H in Al, N in Fe, O in Ta and Ag in Al were 36 to 70% too weak. Differences between like cases had 13 of 16 signs right, but a median error of 53%, where 50% was allowed. That covers only the hosts Al, Fe, Ni, Cu, Ag, Ta and W. In a test with embedded-atom potentials, this cell bound a vacancy 3% more strongly in W and 0% more strongly in Fe than a cell over twice as wide. In 5 DFT repeats, a line at least half as long again changed the binding by 0.015 eV (3%) on average. In 11 random cases, a search twice as wide and from another seed changed none by over 0.03 eV (3%). On nine bindings in Al, Cu, Mo and W, eight of them in smaller cells, r²SCAN in VASP differed by 0.012 eV (2%) on average, and by at most 0.035 eV (9%). On 27 in Al, Nb and Ta it differed by 0.029 eV (4%) on average, and most for Fe, whose moments differed too: by 0.12 eV (14%) in Ta, and by 0.23 eV in Nb, where our DFT code found no binding. In 58 tests of r²SCAN, PBEsol and RPBE on small cells, these settings gave forces within 0.5% of those at 600 eV with the default cores.", "binding_energy_eV": {"PBEsol": 1.39, "r²SCAN": 1.48, "RPBE": 1.33}, "agreement": "All find attraction. They span 0.15 eV, or 11% of their mean size.", "by_place": {"about": "PBEsol's binding at each unlike place that it relaxed, on the relaxations' mesh, plus the finer meshes' change of the best place's binding. So the other rows can be 0.1 eV off.", "columns": ["x from the core's middle (Å)", "y", "the clean site's volume (% over the crystal's)", "nearest atoms", "binding (eV)"], "rows": [[0.8, -1.4, -6.2, "11 Mo at 2.58–3.02 Å", 1.39], [-0.7, -1.2, 1.6, "11 Mo at 2.60–3.23 Å", 1.33], [0.8, 1.4, 23.7, "9 Mo at 2.54–3.15 Å", 1.33], [3.9, -14.6, -0.3, "14 Mo at 2.75–3.11 Å", 0.02, "between the dislocations"]]}, "structures_in_PBEsol": {"about": "Of the main states. Atoms are given in Å from the guest, with z along the line, and at the core y normal to {011}. The crystal's nearest neighbours are 2.71 Å apart. A Löwdin charge depends on its basis, and suits only a comparison of the two places.", "clean_core": {"atoms_unlike_the_crystal's_by_common_neighbour_analysis_in_4.43_ang_of_line": {"other": 12}}, "at_the_core": {"ang_from_the_core's_middle": 1.7, "side": "the extra half-plane's (compressed)", "clean_site's_Voronoi_volume_percent_over_the_crystal's": -6.2, "nearest_atoms": "11 Mo at 2.58–3.02 Å", "ang_off_its_site": 0.07, "host_atoms_that_moved_over_0.3_bonds": 0, "Lowdin_charge_e": 0.37, "moment_added_to_the_cell_muB": 0.0, "atoms": ["Pt 0.00 0.00 0.00", "Mo 0.49 2.53 0.00", "Mo -1.54 -2.09 0.00", "Mo 1.51 -2.12 0.00", "Mo 1.33 0.24 -2.27", "Mo 1.33 0.23 2.27", "Mo -1.40 0.30 2.25", "Mo -1.40 0.30 -2.25", "Mo 2.71 0.33 0.00", "Mo -2.71 0.42 0.00", "Mo -0.01 -2.09 -2.18", "Mo -0.01 -2.09 2.18"]}, "in_the_perfect_crystal": {"nearest_atoms": "14 Mo at 2.76–3.08 Å", "ang_off_its_site": 0.01, "host_atoms_that_moved_over_0.3_bonds": 0, "Lowdin_charge_e": 0.33, "moment_added_to_the_cell_muB": 0.0, "atoms": ["Pt 0.00 0.00 0.00", "Mo -1.59 0.00 -2.26", "Mo -1.60 2.26 0.01", "Mo 1.60 -2.26 0.00", "Mo -1.60 -2.26 0.00", "Mo 1.60 0.00 -2.26", "Mo 1.60 0.00 2.26", "Mo 1.60 2.26 0.01", "Mo -1.60 0.00 2.27", "Mo 0.00 -2.17 -2.17", "Mo 0.00 2.17 -2.17", "Mo -3.07 0.00 0.00", "Mo 0.00 -2.17 2.18", "Mo 0.00 2.17 2.18", "Mo 3.08 0.00 0.00"]}}, "run_times": ["PBEsol relaxation of the host alone in the dipole's cell, with a search for lower electronic states, in our DFT code (588 atoms): 166 s on one H200.", "a search of a defect's sites and shapes, with the learned potential PET-MAD, 2 runs (252 to 588 atoms): 68 to 159 s each on 16 vCPUs (AMD EPYC).", "PBEsol relaxation of the defect in the dipole's cell, with a search for lower electronic states, in our DFT code, 4 runs (588 atoms): 165 to 178 s each on one H100.", "PBEsol single point of the host alone in the dipole's cell, on a finer mesh, in our DFT code (588 atoms): 70 s on one H200.", "PBEsol single point of the defect in the dipole's cell, on a finer mesh, in our DFT code, 3 runs (588 atoms): 77 to 78 s each on one H100.", "r²SCAN single point of the defect in the dipole's cell, with a search for lower electronic states, in our DFT code (588 atoms): 256 s on one H100.", "r²SCAN single point of the host alone in the dipole's cell, with a search for lower electronic states, in our DFT code (588 atoms): 254 s on one H200.", "RPBE single point of the defect in the dipole's cell, with a search for lower electronic states, in our DFT code (588 atoms): 142 s on one H100.", "RPBE single point of the host alone in the dipole's cell, with a search for lower electronic states, in our DFT code (588 atoms): 136 s on one H200.", "PBEsol relaxation of the host alone in the perfect supercell, with a search for lower electronic states, in our DFT code (252 atoms): 1,207 s on 16 vCPUs (AMD EPYC).", "PBEsol relaxation of the defect in the perfect supercell, with a search for lower electronic states, in our DFT code (252 atoms): 37 s on one H100.", "PBEsol single point of the host alone in the perfect supercell, on a finer mesh, in our DFT code (252 atoms): 23 s on one H200.", "PBEsol single point of the defect in the perfect supercell, on a finer mesh, in our DFT code (252 atoms): 29 s on one H100.", "r²SCAN single point of the defect in the perfect supercell, with a search for lower electronic states, in our DFT code (252 atoms): 54 s on one H100.", "r²SCAN single point of the host alone in the perfect supercell, with a search for lower electronic states, in our DFT code (252 atoms): 2,073 s on 16 vCPUs (AMD EPYC).", "RPBE single point of the defect in the perfect supercell, with a search for lower electronic states, in our DFT code (252 atoms): 32 s on one H100.", "RPBE single point of the host alone in the perfect supercell, with a search for lower electronic states, in our DFT code (252 atoms): 1,298 s on 16 vCPUs (AMD EPYC)."]}